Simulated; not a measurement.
{"formula": "Sc5Rh6In", "space_group": "Immm", "property": "orbital make-up of the electronic states", "method": {"name": "r²SCAN, with Löwdin's projections of the states", "program": "our DFT code", "known_error": "In our tests on 61 crystals, our DFT code and VASP agreed within 0.05 eV on a centre and 1 point on a share nine times in ten, but another choice of orbitals often changes a share by 10 to 60% of itself, and typically moves a centre by 0.1 eV, or by 0.3 for an early metal's d and 0.7 for a metal's p."}, "notes": ["Our DFT code projects the states on free atoms' orbitals, made orthogonal by Löwdin's method, and our own script averages over energy, so counts and shares are approximate.", "A shell's centre is the mean energy of the middle 80% of its filled states, over all its element's atoms, and its marks are the means around their 10% and 90% points. Its count includes its share of the bonds, so a formally empty shell has one too.", "Energies are from the Fermi level, and states are counted down to −12 eV, or −17 for Sc 3d, In 5s and In 5p. A shell may have gaps between its marks, so its centre is a mean and needn't be a level. Weight in a distant band can pull a mark far out, and the centre too.", "Densities of states are of both spins, and are converged to about 5%, except beside narrow peaks and in dips. Those at the Fermi level are averaged over about 0.1 eV, so beside a steep edge they take in its tail.", "The rest of the states lies in shells that aren't named, such as most elements' outer s, or in no orbital, as between the atoms. Most metals' empty p shells aren't projected on, so their neighbours' counts and shares take in part of that weight.", "The d shell of Sc is wide enough to take in part of the neighbours' states, so its weight in the filled states and at the Fermi level can be too high.", "These states are calculated without spin–orbit coupling, which would split In 5p."], "values": {"filled_shells": {"Sc 3d": {"electrons_per_atom": 1.8, "centre_eV": -2.74, "lower_mark_eV": -4.3, "upper_mark_eV": -0.7}, "Rh 4d": {"electrons_per_atom": 8.4, "centre_eV": -2.86, "lower_mark_eV": -4.1, "upper_mark_eV": -1.7}, "In 5s": {"electrons_per_atom": 1.1, "centre_eV": -6.76, "lower_mark_eV": -7.9, "upper_mark_eV": -2.1}, "In 5p": {"electrons_per_atom": 2.3, "centre_eV": -3.49, "lower_mark_eV": -5.2, "upper_mark_eV": -0.8}}, "states_at_the_fermi_level_per_eV_per_atom": 0.22, "mean_states_per_eV_per_atom_in_ranges_from_the_fermi_level": {"−1.5 to 0 eV": 0.38, "−0.3 to 0 eV": 0.23, "0 to 0.3 eV": 0.31, "0 to 1.5 eV": 0.66}, "shares_at_the_fermi_level_percent": {"Sc 3d": 36, "Rh 4d": 32, "In 5p": 10, "In 5s": 1, "the rest": 21}, "states_at_the_fermi_level_per_eV_per_atom_of_its_element": {"Sc 3d": 0.19, "Rh 4d": 0.14, "In 5s": 0.021, "In 5p": 0.27}}, "structure": {"cell": {"a": 4.525, "b": 6.442, "c": 13.545}, "sites": [["Sc", "2a", 0, 0, 0], ["Sc", "4i", 0, 0, 0.3392], ["Sc", "4j", 0.5, 0, 0.1691], ["Rh", "4h", 0, 0.2589, 0.5], ["Rh", "8l", 0, 0.2462, 0.1685], ["In", "2d", 0.5, 0, 0.5]], "relaxed_in": "r²SCAN", "starting_structure": "a guess, made by putting other elements into another crystal's structure, and relaxing or resizing it with learned potentials"}, "ground_state": {"method": "r²SCAN", "program": "our DFT code", "energy_above_hull_meV_per_atom": 7, "magnetic_order": "none"}, "notes_on_the_results": {"notes": ["Within 1.5 eV of the Fermi level the density of states, per eV and atom and averaged over about 0.1 eV, is highest (1.11) at the upper end of that range. Within 1.5 eV of the Fermi level it is lowest (0.21) at −0.05 eV."]}, "run_times": {"this_property": ["Our DFT code, r²SCAN single point with density of states (12 atoms, 8×8×8 k-mesh, 15×15×15 k-mesh for the density of states): 55 s on 16 vCPUs (AMD EPYC)."]}}